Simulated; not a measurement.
{"material": "R-3 CaSnO₃(10-14) on Fd-3m MgAl₂O₄(110)", "family": "junctions of semiconductors and insulators", "design": {"substrate": "MgAl2O4", "film": "CaSnO3 R-3", "fit": 1}, "method": "One abrupt interface between two stoichiometric slabs in vacuum, at 0 K, with the film strained to the substrate. Indices are on the axes of each space group's standard setting. Each crystal was relaxed beforehand in r²SCAN+rVV10 in VASP. The learned potential PET-MAD ranked its faces and endings, and with D3 chose the arrangement, and but for magnetic metals and some other magnets set the film's thinning and inner displacements and each slab's far face, which DFT holds as they are. r²SCAN+rVV10 in our DFT code (PAW, 480 eV, dipole correction) relaxed up to 6 Å on each side of the interface, and the same atoms of each slab alone, for up to three pairs of endings. The values are those of the pair with the highest work of separation less the cost of its two cuts, which is the potential's less what the bare slabs gain in DFT. Band edges are those of the unstrained bulk crystals in HSE06, plus any spin–orbit shift from r²SCAN in VASP, lined up by the atoms' potentials in each slab's middle, and followed to the interface along any field there.", "check_against_measurements": {"summary": "The valence offsets were compared with published measurements on 103 pairs, whatever face was measured, and the conduction offsets on 40, many of them derived from measured gaps. They were 0.91 and 0.93 eV off (root mean square). Half of the valence offsets were within 0.38 eV, but 19 missed by over 1 eV, and the worst by 3.9 eV. Sorted afterwards, those with a face that is said to be made neutral by a partly filled plane, or with a warning of a field, did no better than predicting no change, and those with a gap of over 6 eV were about 1.2 eV off. The work and the dipole are unchecked. About a fifth of the library was added after this comparison: most of its magnets, ordered alloys and semimetals, every crystal of over 24 atoms, and those with Pr, Nd or a noble gas.", "properties": {"valence offset": {"bar": "missed, with a mean error in a change of 0.92 eV, against a bar of 0.35 and 1.76 for predicting no change", "least_change_taken_as_resolved": "0.95 eV"}, "conduction offset": {"bar": "missed, with a mean error in a change of 0.70 eV, against a bar of 0.35 and 1.42 for predicting no change", "least_change_taken_as_resolved": "0.95 eV"}}}, "known_limit": "Our DFT code often warns that a k-mesh, which is shifted off Γ, lacks the crystal's symmetry. For 107 bulk crystals with that warning, the HSE06 gaps were within 0.1 eV of VASP's. Its effect on the slabs is untested.", "warnings": ["Nothing tests how far the two crystals would react in time, or whether this interface could be grown. Other faces, endings or oxygen contents can give very different values."], "caution": "Some of these results are doubtful; see the notes after them.", "substrate": {"formula": "MgAl2O4", "space_group": "Fd-3m", "lattice_lengths_A": [8.062, 8.062, 8.062], "face": "(110)", "cells_in_the_ending": 1, "outer_planes_before_relaxing": "AlO, O at 0.3 Å, Mg₂Al₂O₄ at 1.6 Å, Al₂O₂ at 2.9 Å (the cut goes through a plane of Al₂O₂, and leaves it partly filled, with AlO)", "on_the_relaxed_bare_face": "each element's outermost atom lies at a depth of 0.0 Å for O, 0.3 Å for Al and 1.2 Å for Mg", "hse06_gap_eV": 7.27, "r2scan_rvv10_gap_without_spin_orbit_coupling_eV": 6.22, "spin_orbit_coupling_included": false, "bare_ionisation_energy_eV": 8.0, "bare_electron_affinity_eV": 0.73}, "film": {"formula": "CaSnO3", "space_group": "R-3", "lattice_lengths_A": [5.504, 5.504, 15.254], "face": "(10-14)", "cells_in_the_ending": 1, "outer_planes_before_relaxing": "O, SnO₂ at 0.8 Å, Ca at 1.1 Å, CaSn at 1.5 Å", "on_the_relaxed_bare_face": "each element's outermost atom lies at a depth of 0.0 Å for O, 1.0 Å for Sn and 1.1 Å for Ca", "note": "The lattice lengths are the unstrained crystal's, and the bare levels the strained film's.", "hse06_gap_eV": 4.8, "r2scan_rvv10_gap_without_spin_orbit_coupling_eV": 3.74, "spin_orbit_coupling_included": true, "bare_ionisation_energy_eV": 7.88, "bare_electron_affinity_eV": 3.08}, "fit": "1 cell of CaSnO₃(10-14) on 1 of MgAl₂O₄(110), with [1-210] along [1-10], in 46.0 Å² and 168 atoms; the film is strained by +3.6% and −0.9% in the plane and −1.0% along its normal", "values": {"valence_offset_eV": -0.36, "conduction_offset_eV": -2.82, "work_of_separation_J_per_m2": 2.14, "shortest_distance_across_A": 1.89, "interface_dipole_eV": -0.47, "alignment": "staggered (type II), with the lower conduction edge in CaSnO₃ and the higher valence edge in MgAl₂O₄"}, "standard_errors": {}, "definitions": {"valence_offset_eV": "The film's valence edge less the substrate's.", "conduction_offset_eV": "The film's conduction edge less the substrate's.", "work_of_separation_J_per_m2": "The energy to part the interface into two relaxed slabs, with the film still strained.", "shortest_distance_across_A": "The shortest distance between an atom of the substrate and one of the film.", "interface_dipole_eV": "How far joining raises the film's levels against the substrate's, from where a common vacuum level puts them."}, "search": ["the learned potential PET-MAD, with D3's dispersion, relaxed 32 placings, and has a work of separation of 2.21 J/m² for this one", "MgAl₂O₄ ends, before relaxing and in one cell of its face, in AlO, O at 0.3 Å, Mg₂Al₂O₄ at 1.6 Å, Al₂O₂ at 2.9 Å (the cut goes through a plane of Al₂O₂, and leaves it partly filled, with AlO)", "CaSnO₃ ends, before relaxing and in one cell of its face, in O, SnO₂ at 0.8 Å, Ca at 1.1 Å, CaSn at 1.5 Å"], "other_endings": [], "bonding": "shortest distance across 1.89 Å (O–Al, the film's atom first); contacts within 1.17 times their covalent radii and 0.7 Å of both atoms' shortest: O–Al 6.5 per nm² at 1.89–1.93 Å, O–Mg 2.2 per nm² at 2.03 Å, Sn–O 2.2 per nm² at 2.11 Å, Ca–O 6.5 per nm² at 2.17–2.56 Å", "structure": {"cell_A": [[5.7, 0.0, 0.0], [0.0, 8.062, 0.0], [0.0, 0.0, 53.76]], "symbols": "O Al O Mg Mg Al Al O O O O O O Al Al O O Mg Mg Al Al O O O O O O Al Al O O Mg Mg Al Al O O O O O O Al Al O O Mg Mg Al Al O O O O O O Al Al O O Mg Mg Al Al O O O O O O Al Al O O Mg Mg Al Al O O O O O O Al Al O O Mg Mg Al Al O O O O O Al O O O O Sn Ca Ca Sn O O O O O O Sn Ca Ca Sn O O O O O O Sn Ca Ca Sn O O O O O O Sn Ca Ca Sn O O O O O O Sn Ca Ca Sn O O O O O O Sn Ca Ca Sn O O O O O O Sn Ca Ca Sn O O O", "substrate_atoms": 98, "positions_from_the_learned_potential_A": [[3.7, 4.55, 6.71], [3.01, 3.0, 7.04], [2.93, 1.2, 6.91], [2.95, 5.98, 7.91], [5.48, 4.13, 7.96], [1.57, 0.89, 8.19], [4.17, 0.88, 8.33], [4.21, 2.74, 8.37], [4.38, 7.2, 8.22], [1.48, 2.97, 7.97], [1.4, 7.17, 8.11], [2.78, 1.15, 9.53], [0.07, 0.91, 9.25], [0.06, 6.99, 9.4], [2.87, 3.04, 9.67], [2.86, 4.9, 9.65], [0.0, 5.12, 9.63], [0.01, 1.99, 10.91], [2.85, 7.97, 11.01], [4.29, 5.06, 10.95], [1.42, 5.05, 10.93], [1.26, 6.92, 10.94], [1.56, 3.14, 10.97], [4.46, 6.94, 10.96], [4.14, 3.13, 11.02], [5.7, 5.15, 12.22], [2.85, 4.93, 12.22], [2.85, 3.02, 12.38], [5.7, 7.05, 12.38], [0.0, 0.9, 12.53], [2.85, 1.12, 12.53], [2.85, 6.05, 13.8], [5.7, 4.03, 13.8], [1.43, 1.01, 13.8], [4.28, 1.01, 13.8], [4.12, 2.91, 13.8], [4.43, 7.16, 13.8], [1.58, 2.91, 13.8], [1.27, 7.16, 13.8], [2.85, 1.12, 15.07], [5.7, 0.9, 15.07], [0.0, 7.05, 15.23], [2.85, 3.02, 15.23], [2.85, 4.93, 15.38], [5.7, 5.15, 15.38], [5.7, 2.02, 16.65], [2.85, 0.0, 16.65], [4.28, 5.04, 16.65], [1.43, 5.04, 16.65], [1.27, 6.95, 16.65], [1.58, 3.13, 16.65], [4.43, 6.95, 16.65], [4.12, 3.13, 16.65], [0.0, 5.15, 17.92], [2.85, 4.93, 17.92], [2.85, 3.02, 18.08], [0.0, 7.05, 18.08], [5.7, 0.9, 18.23], [2.85, 1.12, 18.23], [2.85, 6.05, 19.5], [0.0, 4.03, 19.5], [1.43, 1.01, 19.5], [4.28, 1.01, 19.5], [4.12, 2.91, 19.5], [4.43, 7.16, 19.5], [1.58, 2.91, 19.5], [1.27, 7.16, 19.5], [2.85, 1.12, 20.77], [0.0, 0.9, 20.77], [0.0, 7.05, 20.93], [2.85, 3.02, 20.93], [2.85, 4.93, 21.08], [0.0, 5.15, 21.08], [0.0, 2.02, 22.35], [2.85, 8.04, 22.35], [4.28, 5.05, 22.36], [1.42, 5.05, 22.35], [1.27, 6.94, 22.36], [1.57, 3.13, 22.32], [4.44, 6.94, 22.35], [4.12, 3.13, 22.32], [5.69, 5.15, 23.67], [2.85, 4.93, 23.59], [2.85, 3.02, 23.7], [5.7, 7.05, 23.86], [0.02, 0.9, 23.91], [2.84, 1.12, 23.93], [2.83, 6.12, 25.12], [0.02, 4.07, 25.3], [1.41, 0.99, 25.19], [4.29, 1.0, 25.13], [4.17, 2.88, 25.12], [4.37, 7.24, 25.18], [1.61, 2.95, 25.11], [1.25, 7.19, 25.24], [2.75, 1.18, 26.53], [2.91, 3.2, 26.36], [3.15, 4.93, 26.55], [0.51, 3.82, 47.05], [1.69, 1.05, 46.43], [3.15, 4.83, 46.34], [2.11, 3.0, 46.08], [2.14, 6.85, 45.97], [5.25, 0.76, 45.69], [5.01, 4.43, 45.57], [4.0, 2.58, 45.27], [5.68, 6.43, 45.34], [0.95, 3.47, 44.46], [3.39, 7.65, 44.25], [4.37, 4.81, 43.57], [0.35, 0.51, 43.5], [5.05, 6.71, 43.29], [5.02, 2.54, 43.02], [2.23, 4.29, 42.81], [2.21, 0.09, 42.62], [1.2, 6.31, 42.41], [2.89, 2.0, 42.3], [3.89, 7.19, 41.65], [0.55, 3.29, 41.28], [1.54, 0.41, 40.62], [3.23, 4.19, 40.55], [2.22, 2.33, 40.32], [2.2, 6.2, 40.12], [5.09, 7.97, 39.86], [5.07, 3.78, 39.66], [4.06, 1.92, 39.43], [0.05, 5.7, 39.36], [1.04, 2.81, 38.7], [3.4, 6.98, 38.33], [4.39, 4.09, 37.67], [0.38, 7.87, 37.6], [5.07, 6.01, 37.37], [5.05, 1.82, 37.17], [2.24, 3.59, 36.91], [2.22, 7.46, 36.71], [1.21, 5.6, 36.48], [2.9, 1.32, 36.41], [3.89, 6.5, 35.75], [0.55, 2.6, 35.38], [1.54, 7.78, 34.72], [3.23, 3.5, 34.65], [2.22, 1.64, 34.42], [2.2, 5.51, 34.22], [5.09, 7.28, 33.97], [5.07, 3.09, 33.76], [4.06, 1.23, 33.53], [0.05, 5.01, 33.46], [1.04, 2.12, 32.81], [3.4, 6.29, 32.43], [4.48, 3.4, 31.69], [0.4, 7.21, 31.73], [5.09, 5.36, 31.45], [5.15, 1.09, 31.1], [2.28, 2.98, 31.21], [2.25, 6.83, 30.86], [1.25, 4.96, 30.64], [2.85, 0.72, 30.72], [3.9, 5.87, 29.88], [1.1, 2.17, 29.33], [1.67, 7.22, 28.75], [3.42, 2.94, 28.19], [2.64, 0.93, 28.62], [2.24, 4.97, 28.52], [5.43, 6.96, 27.28], [5.39, 2.43, 27.97], [4.63, 0.64, 28.75], [0.35, 4.2, 27.28], [5.7, 1.18, 26.43]], "relaxed_positions_A": [[3.7, 4.55, 6.71], [3.01, 3.0, 7.04], [2.93, 1.2, 6.91], [2.95, 5.98, 7.91], [5.48, 4.13, 7.96], [1.57, 0.89, 8.19], [4.17, 0.88, 8.33], [4.21, 2.74, 8.37], [4.38, 7.2, 8.22], [1.48, 2.97, 7.97], [1.4, 7.17, 8.11], [2.78, 1.15, 9.53], [0.07, 0.91, 9.25], [0.06, 6.99, 9.4], [2.87, 3.04, 9.67], [2.86, 4.9, 9.65], [0.0, 5.12, 9.63], [0.01, 1.99, 10.91], [2.85, 7.97, 11.01], [4.29, 5.06, 10.95], [1.42, 5.05, 10.93], [1.26, 6.92, 10.94], [1.56, 3.14, 10.97], [4.46, 6.94, 10.96], [4.14, 3.13, 11.02], [5.7, 5.15, 12.22], [2.85, 4.93, 12.22], [2.85, 3.02, 12.38], [5.7, 7.05, 12.38], [0.0, 0.9, 12.53], [2.85, 1.12, 12.53], [2.85, 6.05, 13.8], [5.7, 4.03, 13.8], [1.43, 1.01, 13.8], [4.28, 1.01, 13.8], [4.12, 2.91, 13.8], [4.43, 7.16, 13.8], [1.58, 2.91, 13.8], [1.27, 7.16, 13.8], [2.85, 1.12, 15.07], [5.7, 0.9, 15.07], [0.0, 7.05, 15.23], [2.85, 3.02, 15.23], [2.85, 4.93, 15.38], [5.7, 5.15, 15.38], [5.7, 2.02, 16.65], [2.85, 0.0, 16.65], [4.28, 5.04, 16.65], [1.43, 5.04, 16.65], [1.27, 6.95, 16.65], [1.58, 3.13, 16.65], [4.43, 6.95, 16.65], [4.12, 3.13, 16.65], [0.0, 5.15, 17.92], [2.85, 4.93, 17.92], [2.85, 3.02, 18.08], [0.0, 7.05, 18.08], [5.7, 0.9, 18.23], [2.85, 1.12, 18.23], [2.85, 6.05, 19.5], [0.0, 4.03, 19.5], [1.43, 1.01, 19.5], [4.28, 1.01, 19.5], [4.12, 2.91, 19.5], [4.43, 7.16, 19.5], [1.58, 2.91, 19.5], [1.27, 7.16, 19.5], [2.85, 1.12, 20.77], [0.0, 0.9, 20.77], [0.0, 7.05, 20.93], [2.85, 3.02, 20.93], [2.85, 4.93, 21.08], [0.0, 5.15, 21.08], [0.0, 2.01, 22.35], [2.85, 8.05, 22.36], [4.28, 5.05, 22.36], [1.42, 5.05, 22.36], [1.27, 6.94, 22.37], [1.57, 3.13, 22.33], [4.43, 6.94, 22.36], [4.12, 3.13, 22.34], [5.69, 5.14, 23.68], [2.85, 4.93, 23.6], [2.84, 3.02, 23.71], [5.7, 7.05, 23.86], [0.01, 0.9, 23.92], [2.84, 1.12, 23.94], [2.83, 6.12, 25.14], [0.01, 4.07, 25.31], [1.41, 0.98, 25.2], [4.29, 0.99, 25.14], [4.17, 2.88, 25.14], [4.37, 7.24, 25.2], [1.6, 2.95, 25.12], [1.25, 7.19, 25.25], [2.74, 1.18, 26.55], [2.9, 3.2, 26.38], [3.15, 4.93, 26.57], [0.51, 3.83, 47.07], [1.69, 1.05, 46.44], [3.15, 4.83, 46.35], [2.11, 3.0, 46.09], [2.14, 6.85, 45.98], [5.25, 0.77, 45.7], [5.01, 4.43, 45.58], [4.0, 2.58, 45.28], [5.68, 6.43, 45.36], [0.95, 3.47, 44.47], [3.39, 7.66, 44.26], [4.36, 4.81, 43.58], [0.35, 0.52, 43.51], [5.05, 6.72, 43.31], [5.02, 2.55, 43.03], [2.23, 4.3, 42.82], [2.21, 0.1, 42.63], [1.2, 6.31, 42.43], [2.89, 2.01, 42.31], [3.88, 7.19, 41.66], [0.55, 3.29, 41.29], [1.53, 0.41, 40.63], [3.22, 4.19, 40.56], [2.22, 2.33, 40.33], [2.2, 6.2, 40.13], [5.08, 7.97, 39.88], [5.06, 3.78, 39.67], [4.06, 1.92, 39.44], [0.05, 5.7, 39.37], [1.03, 2.82, 38.72], [3.4, 6.98, 38.34], [4.38, 4.1, 37.69], [0.37, 7.88, 37.61], [5.07, 6.02, 37.38], [5.05, 1.83, 37.18], [2.23, 3.6, 36.93], [2.21, 7.47, 36.73], [1.21, 5.61, 36.49], [2.9, 1.33, 36.42], [3.88, 6.5, 35.77], [0.55, 2.61, 35.39], [1.53, 7.78, 34.74], [3.22, 3.5, 34.66], [2.22, 1.64, 34.43], [2.2, 5.51, 34.23], [5.08, 7.28, 33.98], [5.06, 3.09, 33.78], [4.06, 1.23, 33.55], [0.05, 5.01, 33.48], [1.03, 2.13, 32.82], [3.4, 6.29, 32.44], [4.47, 3.4, 31.71], [0.4, 7.21, 31.75], [5.09, 5.37, 31.46], [5.15, 1.09, 31.11], [2.28, 2.98, 31.21], [2.24, 6.83, 30.88], [1.25, 4.96, 30.66], [2.85, 0.72, 30.73], [3.9, 5.86, 29.89], [1.1, 2.15, 29.35], [1.66, 7.22, 28.78], [3.42, 2.94, 28.22], [2.64, 0.92, 28.64], [2.24, 4.97, 28.53], [5.43, 6.96, 27.3], [5.38, 2.42, 27.98], [4.63, 0.63, 28.77], [0.36, 4.18, 27.31], [5.7, 1.17, 26.45]], "largest_force_eV_per_A": 0.053}, "notes_on_the_results": {"warnings": ["MgAl₂O₄'s bare levels, and so the dipole, are those of its partly filled plane, and may be far from a real surface's. So may the line-up, where the crystals hardly bond.", "The joined cell has rearranged, moving an atom of O in CaSnO₃ by 1.3 Å, and another search could end elsewhere.", "The crystals have begun to react or mix, and the values include that. These atoms have lost at least half of their shortest bonds to their own crystal, and are bonded to the other: 1 O of CaSnO₃ (from Sn to Al)."]}, "run_times": ["structure search with the learned potential PET-MAD and D3 (168 atoms): 848 s on 16 vCPUs (AMD EPYC).", "r²SCAN+rVV10 potentials and edges of a bulk crystal in our DFT code, 2 runs (10 to 14 atoms): 4 to 6 s each on 16 vCPUs (AMD EPYC).", "HSE06 band edges of a bulk crystal in our DFT code, 2 runs (10 to 14 atoms): 11 to 25 s each on 16 vCPUs (Intel Xeon).", "r²SCAN+rVV10 relaxation of a slab in our DFT code, 3 runs (70 to 168 atoms): 62 to 358 s each on 16 vCPUs (Intel Xeon).", "r²SCAN+rVV10 single point of a slab in our DFT code, 3 runs (70 to 168 atoms): 54 to 178 s each on 16 vCPUs (Intel Xeon)."]}